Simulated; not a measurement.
{"series": "Adsorption of SiH2(NHtBu)2 on fluorinated crystalline oxides", "what_changes": "the oxide", "about": "These values are gathered from the members' own records, and the series may have further members that aren't given here. A pair of members is compared in the methods that have both. The methods disagree on it if two put it in opposite orders, each by more than any stated margin, and it's otherwise too close to tell if one is within that margin. Signs are counted likewise. A percentage is null where the mean size is within the margin. Agreement between methods doesn't show that they're right.", "quantities": [{"quantity": "adsorption energy, in eV", "methods_and_checks": ["Plane-wave PAW DFT, with one adsorbate in a periodic slab's cell. A learned potential proposed the poses, r²SCAN+rVV10 relaxed the best, and the other functionals took its lowest structure, which they relaxed again on metals and left as it was elsewhere, so another form may be lower in them. Each value is for the lowest structure found in which the adsorbate stays whole, counted from the clean slab and the free adsorbate, and is negative for binding. A member that reacted in every start, or in effect in its lowest structure, is missing. Reactions weren't searched for and no barrier was calculated, so a member with no remark on a lower product may be only metastable too. Members can also differ in their cell, as each one's coverage shows, and unlike surfaces in their slab's thickness and in how fully they're ended."], "members": [{"member": "fluorinated α-Al₂O₃(0001), with 15.3 bridging F per nm²", "note": "0.7 per nm²; no bond to the surface; its class is unchecked against measurements", "r²SCAN+rVV10": -0.55, "rev-vdW-DF2": -0.47, "RPBE-D3": -0.56, "HSE06-D3": -0.68, "ωB97M-V": -0.62}, {"member": "α-cristobalite SiO₂(101) with 4.9 F per nm²", "note": "0.6 per nm²; no bond to the surface; its class is unchecked against measurements", "r²SCAN+rVV10": -0.61, "rev-vdW-DF2": -0.51, "RPBE-D3": -0.54, "HSE06-D3": -0.68, "ωB97M-V": -0.66}, {"member": "fluorinated wurtzite ZnO(10-10), with 11.9 F per nm²", "note": "0.5 per nm²; N bonded to the surface's Zn at 2.00 Å, hydrogen-bonded, with 1 Zn–F bond of the slab opened; counted from a metastable form of the clean slab; its class is unchecked against measurements", "r²SCAN+rVV10": -1.78, "rev-vdW-DF2": -1.35, "RPBE-D3": -1.41, "HSE06-D3": -1.6, "ωB97M-V": -1.68}, {"member": "fluorinated β-Ga₂O₃(010), with 2.9 terminal F and 8.7 bridging F per nm²", "note": "0.5 per nm²; N bonded to the surface's Ga at 2.00 Å, hydrogen-bonded, with 1 Ga–F bond of the slab opened; counted from a metastable form of the clean slab; the search also met a lower product of a reaction, at -3.22 eV in r²SCAN+rVV10; its class is unchecked against measurements", "r²SCAN+rVV10": -2.43, "rev-vdW-DF2": -2.03, "RPBE-D3": -1.77, "HSE06-D3": -2.31, "ωB97M-V": -2.4}, {"member": "fluorinated bixbyite Y₂O₃(111), with 3.1 bridging F per nm²", "note": "0.5 per nm²; N bonded to the surface's Y at 2.54 Å; its class is unchecked against measurements", "r²SCAN+rVV10": -2.13, "rev-vdW-DF2": -1.72, "RPBE-D3": -1.7, "HSE06-D3": -2.48, "ωB97M-V": -2.22}, {"member": "fluorinated monoclinic ZrO₂(-111), with 18.0 F per nm²", "note": "0.8 per nm²; H bonded to the surface's Zr at 2.12 Å, with 1 Zr–F bond of the slab opened; counted from a metastable form of the clean slab; its class is unchecked against measurements", "r²SCAN+rVV10": -1.1, "rev-vdW-DF2": -0.92, "RPBE-D3": -0.94, "HSE06-D3": -1.32, "ωB97M-V": -1.13}, {"member": "fluorinated bixbyite In₂O₃(111), with 3.4 bridging F per nm²", "note": "0.6 per nm²; Si bonded to the surface's O at 1.73 Å, hydrogen-bonded; the search also met a lower product of a reaction, at -2.70 eV in r²SCAN+rVV10; that product may have a partly filled band, so its energy may depend more than usual on the coverage; its class is unchecked against measurements; its own record has a doubt", "r²SCAN+rVV10": -2.13, "rev-vdW-DF2": -1.61, "RPBE-D3": -1.41, "HSE06-D3": -2.23, "ωB97M-V": -2.1}, {"member": "fluorinated rutile SnO₂(110), with 4.7 terminal F and 4.7 bridging F per nm²", "note": "0.6 per nm²; hydrogen-bonded; on a denser k-mesh than usual; this state may have a partly filled band, so its energy may depend more than usual on the coverage; the search also met a lower product of a reaction, at -3.58 eV in r²SCAN+rVV10; that product may have a partly filled band, so its energy may depend more than usual on the coverage; its class is unchecked against measurements; its own record has a doubt", "r²SCAN+rVV10": -1.4, "rev-vdW-DF2": -1.69, "RPBE-D3": -1.62}, {"member": "fluorinated monoclinic HfO₂(-111), with 18.3 F per nm²", "note": "0.8 per nm²; H bonded to the surface's Hf at 2.08 Å, with 1 Hf–F bond of the slab opened; counted from a metastable form of the clean slab; its class is unchecked against measurements", "r²SCAN+rVV10": -1.14, "rev-vdW-DF2": -0.92, "RPBE-D3": -0.93, "HSE06-D3": -1.33, "ωB97M-V": -1.15}], "agreement": {"margin": 0.05, "all methods": {"on_each_member's_sign": {"agree": 9, "disagree": 0}, "on_each_pair's_order": {"agree": 28, "disagree": 3, "too_close_to_tell": 5}}, "rev-vdW-DF2 against r²SCAN+rVV10": {"on_each_member's_sign": {"agree": 9, "disagree": 0}, "on_each_pair's_order": {"agree": 30, "disagree": 2, "too_close_to_tell": 4}, "mean_difference": 0.228, "mean_absolute_difference_as_percent_of_the_mean_size": 19.8, "mean_absolute_difference_in_changes_between_members_as_percent_of_their_mean_size": 34.7}, "RPBE-D3 against r²SCAN+rVV10": {"on_each_member's_sign": {"agree": 9, "disagree": 0}, "on_each_pair's_order": {"agree": 30, "disagree": 2, "too_close_to_tell": 4}, "mean_difference": 0.266, "mean_absolute_difference_as_percent_of_the_mean_size": 21.5, "mean_absolute_difference_in_changes_between_members_as_percent_of_their_mean_size": 45.3}, "HSE06-D3 against r²SCAN+rVV10": {"on_each_member's_sign": {"agree": 8, "disagree": 0}, "on_each_pair's_order": {"agree": 24, "disagree": 1, "too_close_to_tell": 3}, "mean_difference": -0.095, "mean_absolute_difference_as_percent_of_the_mean_size": 11.5, "mean_absolute_difference_in_changes_between_members_as_percent_of_their_mean_size": 23.7}, "ωB97M-V against r²SCAN+rVV10": {"on_each_member's_sign": {"agree": 8, "disagree": 0}, "on_each_pair's_order": {"agree": 25, "disagree": 0, "too_close_to_tell": 3}, "mean_difference": -0.0112, "mean_absolute_difference_as_percent_of_the_mean_size": 3.5, "mean_absolute_difference_in_changes_between_members_as_percent_of_their_mean_size": 8.5}}}]}